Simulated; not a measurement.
{"material": "F-43m ZnSe(110) on Fm-3m LaP(100)", "family": "junctions of semiconductors and insulators", "design": {"substrate": "LaP", "film": "ZnSe", "fit": 1}, "method": "One abrupt interface between two stoichiometric slabs in vacuum, at 0 K, with the film strained to the substrate. Indices are on the axes of each space group's standard setting. Each crystal was relaxed beforehand in r²SCAN+rVV10 in VASP. The learned potential PET-MAD ranked its faces and endings, and with D3 chose the arrangement, and but for magnetic metals and some other magnets set the film's thinning and inner displacements and each slab's far face, which DFT holds as they are. r²SCAN+rVV10 in our DFT code (PAW, 480 eV, dipole correction) relaxed up to 6 Å on each side of the interface, and the same atoms of each slab alone, for up to three pairs of endings. The values are those of the pair with the highest work of separation less the cost of its two cuts, which is the potential's less what the bare slabs gain in DFT. Band edges are those of the unstrained bulk crystals in HSE06, plus any spin–orbit shift from r²SCAN in VASP, lined up by the atoms' potentials in each slab's middle, and followed to the interface along any field there.", "check_against_measurements": {"summary": "The valence offsets were compared with published measurements on 103 pairs, whatever face was measured, and the conduction offsets on 40, many of them derived from measured gaps. They were 0.91 and 0.93 eV off (root mean square). Half of the valence offsets were within 0.38 eV, but 19 missed by over 1 eV, and the worst by 3.9 eV. Sorted afterwards, those with a face that is said to be made neutral by a partly filled plane, or with a warning of a field, did no better than predicting no change, and those with a gap of over 6 eV were about 1.2 eV off. The work and the dipole are unchecked. About a fifth of the library was added after this comparison: most of its magnets, ordered alloys and semimetals, every crystal of over 24 atoms, and those with Pr, Nd or a noble gas.", "properties": {"valence offset": {"bar": "missed, with a mean error in a change of 0.92 eV, against a bar of 0.35 and 1.76 for predicting no change", "least_change_taken_as_resolved": "0.95 eV"}, "conduction offset": {"bar": "missed, with a mean error in a change of 0.70 eV, against a bar of 0.35 and 1.42 for predicting no change", "least_change_taken_as_resolved": "0.95 eV"}}}, "known_limit": "Our DFT code often warns that a k-mesh, which is shifted off Γ, lacks the crystal's symmetry. For 107 bulk crystals with that warning, the HSE06 gaps were within 0.1 eV of VASP's. Its effect on the slabs is untested.", "warnings": ["Nothing tests how far the two crystals would react in time, or whether this interface could be grown. Other faces, endings or oxygen contents can give very different values."], "caution": "Some of these results are doubtful; see the notes after them.", "substrate": {"formula": "LaP", "space_group": "Fm-3m", "lattice_lengths_A": [6.05, 6.05, 6.05], "face": "(100)", "cells_in_the_ending": 1, "outer_planes_before_relaxing": "LaP, LaP at 3.0 Å", "on_the_relaxed_bare_face": "each element's outermost atom lies at a depth of 0.0 Å for P and 0.0 Å for La", "hse06_gap_eV": 0.07, "r2scan_rvv10_gap_without_spin_orbit_coupling_eV": 0.05, "spin_orbit_coupling_included": true, "bare_ionisation_energy_eV": 3.98, "bare_electron_affinity_eV": 3.91}, "film": {"formula": "ZnSe", "space_group": "F-43m", "lattice_lengths_A": [5.645, 5.645, 5.645], "face": "(110)", "cells_in_the_ending": 1, "outer_planes_before_relaxing": "ZnSe, ZnSe at 2.0 Å", "on_the_relaxed_bare_face": "each element's outermost atom lies at a depth of 0.0 Å for Se and 0.7 Å for Zn", "note": "The lattice lengths are the unstrained crystal's, and the bare levels the strained film's.", "hse06_gap_eV": 2.34, "r2scan_rvv10_gap_without_spin_orbit_coupling_eV": 1.87, "spin_orbit_coupling_included": true, "bare_ionisation_energy_eV": 6.16, "bare_electron_affinity_eV": 3.82}, "fit": "5 cells of ZnSe(110) on 6 of LaP(100), with [1-11] along [01-3], in 109.8 Å² and 196 atoms; the film is strained by +1.7% and −4.1% in the plane and +0.4% along its normal", "values": {"valence_offset_eV": -0.9, "conduction_offset_eV": 1.36, "work_of_separation_J_per_m2": 0.58, "shortest_distance_across_A": 2.43, "interface_dipole_eV": 1.28, "alignment": "straddling (type I), with the lower conduction edge in LaP and the higher valence edge in LaP"}, "standard_errors": {}, "definitions": {"valence_offset_eV": "The film's valence edge less the substrate's.", "conduction_offset_eV": "The film's conduction edge less the substrate's.", "work_of_separation_J_per_m2": "The energy to part the interface into two relaxed slabs, with the film still strained.", "shortest_distance_across_A": "The shortest distance between an atom of the substrate and one of the film.", "interface_dipole_eV": "How far joining raises the film's levels against the substrate's, from where a common vacuum level puts them."}, "search": ["the learned potential PET-MAD, with D3's dispersion, relaxed 32 placings, and has a work of separation of 0.61 J/m² for this one", "LaP ends, before relaxing and in one cell of its face, in LaP, LaP at 3.0 Å", "ZnSe ends, before relaxing and in one cell of its face, in ZnSe, ZnSe at 2.0 Å"], "other_endings": [], "bonding": "shortest distance across 2.43 Å (Zn–P, the film's atom first); contacts within 1.17 times their covalent radii and 0.7 Å of both atoms' shortest: Zn–P 3.6 per nm² at 2.43–2.54 Å, Se–La 7.3 per nm² at 2.91–3.70 Å, Zn–La 0.9 per nm² at 3.44 Å", "structure": {"cell_A": [[4.278, 8.556, 0.0], [-8.556, 8.556, 0.0], [0.0, 0.0, 56.0]], "symbols": "La P La P La P La P La P La P La P La P La P La P La P La P La P La P La P La P La P La P La P La P La P La P La P La P La P La P La P La P La P La P La P La P La P La P La P La P La P La P La P La P La P La P La P La P La P La P La P La P Zn Se Zn Se Zn Se Zn Se Zn Se Zn Se Zn Se Zn Se Zn Se Zn Se Zn Se Zn Se Zn Se Zn Se Zn Se Zn Se Zn Se Zn Se Zn Se Zn Se Zn Se Zn Se Zn Se Zn Se Zn Se Zn Se Zn Se Zn Se Zn Se Zn Se Zn Se Zn Se Zn Se Zn Se Zn Se Zn Se Zn Se Zn Se Zn Se Zn Se Zn Se Zn Se Zn Se Zn Se Zn Se Zn Se Zn Se Zn Se Zn Se Zn Se", "substrate_atoms": 96, "positions_from_the_learned_potential_A": [[-2.14, 6.43, 7.15], [-4.28, 4.29, 7.1], [-4.28, 4.29, 10.1], [-2.14, 6.42, 10.07], [-2.14, 6.42, 13.08], [-4.28, 4.28, 13.08], [-4.28, 4.28, 16.1], [-2.14, 6.42, 16.1], [-2.14, 6.42, 19.13], [-4.28, 4.28, 19.13], [-4.28, 4.28, 22.15], [-2.14, 6.42, 22.15], [-2.15, 6.41, 25.16], [-4.22, 4.24, 25.24], [0.03, 12.6, 28.28], [-2.11, 6.52, 28.34], [-2.14, 10.71, 7.15], [-4.28, 8.56, 7.1], [-4.28, 8.56, 10.1], [-2.14, 10.7, 10.07], [-2.14, 10.69, 13.08], [-4.28, 8.56, 13.08], [-4.28, 8.56, 16.1], [-2.14, 10.69, 16.1], [-2.14, 10.69, 19.13], [-4.28, 8.56, 19.13], [-4.28, 8.56, 22.15], [-2.14, 10.69, 22.15], [-2.15, 10.71, 25.11], [-4.3, 8.55, 25.1], [-4.27, 8.64, 28.06], [-2.33, 10.84, 27.92], [-6.41, 6.43, 7.15], [-4.28, 12.84, 7.1], [-4.28, 12.84, 10.1], [-2.14, 14.98, 10.07], [-6.42, 6.42, 13.08], [-4.28, 12.83, 13.08], [-4.28, 12.83, 16.1], [-6.42, 6.42, 16.1], [-6.42, 6.42, 19.13], [-4.28, 12.83, 19.13], [-4.28, 12.83, 22.15], [-6.42, 6.42, 22.15], [-6.37, 6.38, 25.15], [-4.32, 12.85, 25.17], [-4.32, 12.89, 28.13], [-6.12, 6.23, 28.07], [-6.41, 10.71, 7.15], [-0.0, 0.01, 7.1], [0.0, 0.01, 10.1], [-6.42, 10.7, 10.07], [-6.42, 10.69, 13.08], [0.0, 0.0, 13.08], [0.0, 0.0, 16.1], [-6.42, 10.69, 16.1], [-6.42, 10.69, 19.13], [0.0, 0.0, 19.13], [0.0, 0.0, 22.15], [-6.42, 10.69, 22.15], [-6.45, 10.7, 25.17], [-8.5, 8.52, 25.16], [-4.28, 16.98, 28.14], [-6.56, 10.68, 28.36], [2.14, 6.43, 7.15], [-0.0, 4.29, 7.1], [0.0, 4.29, 10.1], [2.13, 6.42, 10.07], [2.14, 6.42, 13.08], [0.0, 4.28, 13.08], [0.0, 4.28, 16.1], [2.14, 6.42, 16.1], [2.14, 6.42, 19.13], [0.0, 4.28, 19.13], [0.0, 4.28, 22.15], [2.14, 6.42, 22.15], [2.13, 6.42, 25.09], [-0.03, 4.27, 25.18], [0.01, 4.38, 28.21], [2.11, 6.52, 27.9], [-2.14, 2.15, 7.15], [-0.0, 8.56, 7.1], [0.0, 8.56, 10.1], [2.13, 10.7, 10.07], [-2.14, 2.14, 13.08], [0.0, 8.56, 13.08], [0.0, 8.56, 16.1], [-2.14, 2.14, 16.1], [-2.14, 2.14, 19.13], [0.0, 8.56, 19.13], [0.0, 8.56, 22.15], [-2.14, 2.14, 22.15], [2.16, 10.66, 25.14], [-0.05, 8.55, 25.09], [0.0, 8.55, 28.01], [2.19, 10.43, 28.02], [-1.55, 11.73, 48.23], [-3.79, 11.94, 48.9], [1.64, 9.63, 46.82], [-0.74, 10.11, 46.69], [-1.37, 11.37, 44.69], [-4.6, 5.0, 44.74], [1.63, 9.65, 42.72], [-0.74, 10.12, 42.72], [-1.36, 11.36, 40.72], [-4.59, 4.99, 40.72], [1.63, 9.65, 38.72], [-0.74, 10.12, 38.72], [-1.36, 11.36, 36.71], [-4.59, 4.99, 36.71], [1.63, 9.62, 34.67], [-0.73, 10.14, 34.71], [-1.19, 11.28, 32.61], [-4.62, 4.99, 32.43], [1.79, 9.96, 30.46], [-0.63, 9.92, 30.68], [-4.12, 16.86, 48.23], [2.19, 8.51, 48.9], [-5.2, 6.21, 46.82], [-3.31, 15.24, 46.69], [-3.93, 16.51, 44.69], [-7.17, 10.14, 44.74], [-5.21, 6.23, 42.72], [-3.31, 15.25, 42.72], [-3.93, 16.5, 40.72], [-7.16, 10.12, 40.72], [-5.21, 6.23, 38.72], [-3.31, 15.25, 38.72], [-3.93, 16.5, 36.71], [-7.16, 10.12, 36.71], [-5.17, 6.12, 34.6], [-3.27, 15.21, 34.76], [-4.05, 16.54, 32.92], [-7.16, 10.09, 32.79], [-5.52, 6.45, 30.45], [-3.6, 15.41, 30.83], [-2.41, 4.88, 48.23], [-4.65, 5.09, 48.9], [0.78, 2.79, 46.82], [-1.6, 3.27, 46.69], [-2.22, 4.53, 44.69], [-1.18, 6.71, 44.74], [0.78, 2.81, 42.72], [-1.6, 3.27, 42.72], [-2.22, 4.52, 40.72], [-1.17, 6.7, 40.72], [0.78, 2.81, 38.72], [-1.6, 3.27, 38.72], [-2.22, 4.52, 36.71], [-1.17, 6.7, 36.71], [0.75, 2.86, 34.73], [-1.63, 3.27, 34.73], [-2.2, 4.57, 32.76], [-1.2, 6.74, 32.68], [1.13, 2.52, 30.6], [-1.35, 3.46, 30.81], [-4.97, 10.02, 48.23], [-7.22, 10.23, 48.9], [-1.78, 7.92, 46.82], [-4.16, 8.4, 46.69], [-4.79, 9.66, 44.69], [-3.75, 11.85, 44.74], [-1.79, 7.94, 42.72], [-4.16, 8.41, 42.72], [-4.78, 9.65, 40.72], [-3.74, 11.83, 40.72], [-1.79, 7.94, 38.72], [-4.16, 8.41, 38.72], [-4.78, 9.65, 36.71], [-3.74, 11.83, 36.71], [-1.76, 7.95, 34.7], [-4.15, 8.31, 34.8], [-4.83, 9.63, 32.93], [-3.62, 11.73, 32.82], [-1.96, 7.62, 30.52], [-4.22, 8.43, 30.96], [1.01, 6.6, 48.23], [-1.23, 6.8, 48.9], [-4.35, 13.05, 46.82], [1.83, 4.98, 46.69], [1.2, 6.24, 44.69], [2.24, 8.43, 44.74], [-4.36, 13.07, 42.72], [1.83, 4.99, 42.72], [1.2, 6.23, 40.72], [2.25, 8.41, 40.72], [-4.36, 13.07, 38.72], [1.83, 4.99, 38.72], [1.2, 6.23, 36.71], [2.25, 8.41, 36.71], [-4.35, 13.07, 34.76], [1.84, 5.02, 34.7], [1.17, 6.31, 32.71], [2.2, 8.5, 32.58], [-4.57, 13.4, 31.52], [1.77, 4.87, 30.83]], "relaxed_positions_A": [[-2.14, 6.43, 7.15], [-4.28, 4.29, 7.1], [-4.28, 4.29, 10.1], [-2.14, 6.42, 10.07], [-2.14, 6.42, 13.08], [-4.28, 4.28, 13.08], [-4.28, 4.28, 16.1], [-2.14, 6.42, 16.1], [-2.14, 6.42, 19.13], [-4.28, 4.28, 19.13], [-4.28, 4.28, 22.15], [-2.14, 6.42, 22.15], [-2.15, 6.41, 25.19], [-4.21, 4.24, 25.25], [0.04, 12.62, 28.33], [-2.11, 6.53, 28.34], [-2.14, 10.71, 7.15], [-4.28, 8.56, 7.1], [-4.28, 8.56, 10.1], [-2.14, 10.7, 10.07], [-2.14, 10.69, 13.08], [-4.28, 8.56, 13.08], [-4.28, 8.56, 16.1], [-2.14, 10.69, 16.1], [-2.14, 10.69, 19.13], [-4.28, 8.56, 19.13], [-4.28, 8.56, 22.15], [-2.14, 10.69, 22.15], [-2.14, 10.71, 25.13], [-4.3, 8.56, 25.13], [-4.26, 8.65, 28.09], [-2.34, 10.86, 27.95], [-6.41, 6.43, 7.15], [-4.28, 12.84, 7.1], [-4.28, 12.84, 10.1], [-2.14, 14.98, 10.07], [-6.42, 6.42, 13.08], [-4.28, 12.83, 13.08], [-4.28, 12.83, 16.1], [-6.42, 6.42, 16.1], [-6.42, 6.42, 19.13], [-4.28, 12.83, 19.13], [-4.28, 12.83, 22.15], [-6.42, 6.42, 22.15], [-6.38, 6.38, 25.18], [-4.31, 12.85, 25.2], [-4.33, 12.92, 28.19], [-6.13, 6.26, 28.11], [-6.41, 10.71, 7.15], [-0.0, 0.01, 7.1], [0.0, 0.01, 10.1], [-6.42, 10.7, 10.07], [-6.42, 10.69, 13.08], [0.0, 0.0, 13.08], [0.0, 0.0, 16.1], [-6.42, 10.69, 16.1], [-6.42, 10.69, 19.13], [0.0, 0.0, 19.13], [0.0, 0.0, 22.15], [-6.42, 10.69, 22.15], [-6.44, 10.7, 25.2], [-8.48, 8.53, 25.17], [-4.29, 16.99, 28.16], [-6.55, 10.68, 28.36], [2.14, 6.43, 7.15], [-0.0, 4.29, 7.1], [0.0, 4.29, 10.1], [2.13, 6.42, 10.07], [2.14, 6.42, 13.08], [0.0, 4.28, 13.08], [0.0, 4.28, 16.1], [2.14, 6.42, 16.1], [2.14, 6.42, 19.13], [0.0, 4.28, 19.13], [0.0, 4.28, 22.15], [2.14, 6.42, 22.15], [2.14, 6.4, 25.11], [-0.03, 4.27, 25.21], [-0.0, 4.39, 28.25], [2.1, 6.55, 27.94], [-2.14, 2.15, 7.15], [-0.0, 8.56, 7.1], [0.0, 8.56, 10.1], [2.13, 10.7, 10.07], [-2.14, 2.14, 13.08], [0.0, 8.56, 13.08], [0.0, 8.56, 16.1], [-2.14, 2.14, 16.1], [-2.14, 2.14, 19.13], [0.0, 8.56, 19.13], [0.0, 8.56, 22.15], [-2.14, 2.14, 22.15], [2.16, 10.68, 25.15], [-0.04, 8.55, 25.09], [-0.0, 8.58, 28.01], [2.2, 10.46, 28.04], [-1.55, 11.73, 48.26], [-3.8, 11.94, 48.92], [1.64, 9.63, 46.85], [-0.74, 10.11, 46.72], [-1.37, 11.37, 44.72], [-4.6, 5.0, 44.77], [1.63, 9.65, 42.75], [-0.74, 10.12, 42.75], [-1.36, 11.36, 40.75], [-4.59, 4.98, 40.75], [1.63, 9.65, 38.74], [-0.74, 10.12, 38.74], [-1.36, 11.36, 36.74], [-4.59, 4.98, 36.74], [1.63, 9.62, 34.7], [-0.73, 10.14, 34.74], [-1.18, 11.28, 32.63], [-4.62, 4.99, 32.44], [1.76, 9.97, 30.49], [-0.65, 9.93, 30.67], [-4.12, 16.86, 48.26], [2.19, 8.51, 48.92], [-5.21, 6.21, 46.85], [-3.31, 15.24, 46.72], [-3.94, 16.51, 44.72], [-7.17, 10.14, 44.77], [-5.21, 6.23, 42.75], [-3.31, 15.25, 42.75], [-3.93, 16.49, 40.75], [-7.16, 10.12, 40.75], [-5.21, 6.23, 38.74], [-3.31, 15.25, 38.74], [-3.93, 16.49, 36.74], [-7.16, 10.12, 36.74], [-5.17, 6.1, 34.61], [-3.27, 15.22, 34.78], [-4.06, 16.53, 32.94], [-7.16, 10.08, 32.81], [-5.56, 6.48, 30.48], [-3.63, 15.4, 30.84], [-2.41, 4.88, 48.26], [-4.65, 5.09, 48.92], [0.78, 2.79, 46.85], [-1.6, 3.26, 46.72], [-2.22, 4.53, 44.72], [-1.18, 6.71, 44.77], [0.78, 2.81, 42.75], [-1.6, 3.27, 42.75], [-2.22, 4.52, 40.75], [-1.17, 6.7, 40.75], [0.78, 2.81, 38.74], [-1.6, 3.27, 38.74], [-2.22, 4.52, 36.74], [-1.17, 6.7, 36.74], [0.75, 2.86, 34.75], [-1.63, 3.28, 34.75], [-2.2, 4.57, 32.77], [-1.19, 6.74, 32.7], [1.18, 2.5, 30.62], [-1.35, 3.44, 30.84], [-4.98, 10.02, 48.26], [-7.22, 10.22, 48.92], [-1.78, 7.92, 46.85], [-4.16, 8.4, 46.72], [-4.79, 9.66, 44.72], [-3.75, 11.85, 44.77], [-1.79, 7.94, 42.75], [-4.16, 8.41, 42.75], [-4.79, 9.65, 40.75], [-3.74, 11.83, 40.75], [-1.79, 7.94, 38.74], [-4.16, 8.41, 38.74], [-4.79, 9.65, 36.74], [-3.74, 11.83, 36.74], [-1.76, 7.96, 34.72], [-4.14, 8.3, 34.84], [-4.83, 9.61, 32.97], [-3.61, 11.71, 32.88], [-1.97, 7.59, 30.53], [-4.21, 8.43, 30.99], [1.01, 6.59, 48.26], [-1.23, 6.8, 48.92], [-4.35, 13.05, 46.85], [1.83, 4.98, 46.72], [1.2, 6.24, 44.72], [2.24, 8.42, 44.77], [-4.36, 13.07, 42.75], [1.83, 4.98, 42.75], [1.2, 6.23, 40.75], [2.25, 8.41, 40.75], [-4.36, 13.07, 38.74], [1.83, 4.98, 38.74], [1.2, 6.23, 36.74], [2.25, 8.41, 36.74], [-4.36, 13.07, 34.79], [1.83, 5.03, 34.72], [1.18, 6.3, 32.7], [2.19, 8.5, 32.61], [-4.55, 13.38, 31.59], [1.8, 4.85, 30.83]], "largest_force_eV_per_A": 0.031}, "notes_on_the_results": {"warnings": ["r²SCAN all but closes LaP's gap, so its edges are less sure."]}, "run_times": ["structure search with the learned potential PET-MAD and D3 (196 atoms): 379 s on 16 vCPUs (AMD EPYC).", "r²SCAN+rVV10 potentials and edges of a bulk crystal in our DFT code, 2 runs (2 atoms): 5 s each on 16 vCPUs (AMD EPYC, Intel Xeon).", "HSE06 band edges of a bulk crystal in our DFT code, 2 runs (2 atoms): 6 s each on 16 vCPUs (AMD EPYC).", "r²SCAN+rVV10 relaxation of a slab in our DFT code, 3 runs (96 to 196 atoms): 76 to 722 s each on 16 vCPUs (AMD EPYC).", "r²SCAN+rVV10 single point of a slab in our DFT code, 3 runs (96 to 196 atoms): 52 to 560 s each on 16 vCPUs (AMD EPYC)."]}